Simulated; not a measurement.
{"formula": "Ti5AuSb3", "space_group": "P6_3/mcm", "property": "plasma frequency and Fermi velocity", "method": {"name": "r²SCAN", "program": "The DFT code and BoltzTraP2 26.3.1", "known_error": "In our tests on 28 metals, its plasma frequencies missed the measured ones by 13% in the median and were mostly too high, most of all in the magnets Fe and FeSn, at 1.7 and 2.6 times the measured."}, "notes": ["BoltzTraP2 interpolated the bands from 360 irreducible k-points. The sums over the Fermi surface are at 300 K, without spin–orbit coupling. The plasma frequency is Drude's, unscreened. All electrons are taken to have one mean free path λ, which isn't calculated. Correlations that make electrons heavier are left out."], "values": {"plasma_frequency_eV": 2.42, "rms_fermi_velocity_1e5_m_per_s": 3.08, "resistivity_times_mean_free_path_1e-16_ohm_m2": 27.6, "lowest_plasma_frequency_eV": 2.08, "highest_plasma_frequency_eV": 2.98, "resistivity_times_mean_free_path_along_best_axis_1e-16_ohm_m2": 19.7, "resistivity_times_mean_free_path_along_worst_axis_1e-16_ohm_m2": 34.5}, "structure": {"cell": {"a": 8.274, "c": 5.567}, "sites": [["Ti", "4d", "1/3", "2/3", 0], ["Ti", "6g", 0.2808, 0, 0.25], ["Au", "2b", 0, 0, 0], ["Sb", "6g", 0.6182, 0, 0.25]], "relaxed_in": "r²SCAN", "starting_structure": "a guess, made by putting other elements into another crystal's structure, and relaxing or resizing it with learned potentials"}, "ground_state": {"method": "r²SCAN", "program": "dft", "energy_above_hull_meV_per_atom": 0, "magnetic_order": "none"}, "notes_on_the_results": {"notes": ["The plasma frequency is 2.08 eV in the ab plane and 2.98 along c, with a root mean square of 2.42. On their own k-mesh, these sums have 0.43 states per eV and atom at the Fermi level.", "The resistivity times λ is 34.5 × 10⁻¹⁶ Ω m² in the ab plane and 19.7 along c, with a harmonic mean of 27.6."]}, "run_times": {"this_property": ["r²SCAN single point with band energies, 7 runs (18 atoms, 175 k-points): from 11 s (bands at 35 k-points) to 54 s (bands at 320 k-points) on 16 vCPUs (AMD EPYC), summing to 4.0 min.", "BoltzTraP2, band interpolation and Boltzmann transport, 4 runs (18 atoms, 11 bands): from 4 s (35 irreducible k-points) to 6 s (360 irreducible k-points) on 4 vCPUs (AMD EPYC), summing to 18 s.", "Together these used 65 vCPU-minutes."]}}